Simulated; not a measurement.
{"formula": "CaTa4S8", "space_group": "P6_3/mmc", "property": "orbital make-up of the electronic states", "method": {"name": "r²SCAN, with Löwdin's projections of the states", "program": "our DFT code", "known_error": "In our tests on 61 crystals, our DFT code and VASP agreed within 0.05 eV on a centre and 1 point on a share nine times in ten, but another choice of orbitals often changes a share by 10 to 60% of itself, and typically moves a centre by 0.1 eV, or by 0.3 for an early metal's d and 0.7 for a metal's p."}, "notes": ["Our DFT code projects the states on free atoms' orbitals, made orthogonal by Löwdin's method, and our own script averages over energy, so counts and shares are approximate.", "A shell's centre is the mean energy of the middle 80% of its filled states, over all its element's atoms, and its marks are the means around their 10% and 90% points. Its count includes its share of the bonds, so a formally empty shell has one too.", "Energies are from the Fermi level, and states are counted down to −17 eV. A shell may have gaps between its marks, so its centre is a mean and needn't be a level. Weight in a distant band can pull a mark far out, and the centre too.", "Densities of states are of both spins, and are converged to about 5%, except beside narrow peaks and in dips. Those at the Fermi level are averaged over about 0.1 eV, so beside a steep edge they take in its tail.", "The rest of the states lies in shells that aren't named, such as most elements' outer s, or in no orbital, as between the atoms. Most metals' empty p shells aren't projected on, so their neighbours' counts and shares take in part of that weight.", "The empty d shell of Ca is projected on for the shares, and not for the counts.", "The d shell of Ca is wide enough to take in part of the neighbours' states, so its weight at the Fermi level can be too high.", "These states are calculated without spin–orbit coupling, which would split Ta 5d."], "values": {"filled_shells": {"Ta 5d": {"electrons_per_atom": 3.9, "centre_eV": null, "lower_mark_eV": null, "upper_mark_eV": -0.4}, "S 3p": {"electrons_per_atom": 4.6, "centre_eV": -3.72, "lower_mark_eV": -5.8, "upper_mark_eV": -2.1}}, "states_at_the_fermi_level_per_eV_per_atom": 0.28, "mean_states_per_eV_per_atom_in_ranges_from_the_fermi_level": {"−1.5 to 0 eV": 0.31, "−0.3 to 0 eV": 0.4, "0 to 0.3 eV": 0.33, "0 to 1.5 eV": 0.1}, "shares_at_the_fermi_level_percent": {"Ta 5d": 75, "S 3p": 17, "Ca 3d": 2, "the rest": 6}, "states_at_the_fermi_level_per_eV_per_atom_of_its_element": {"Ca 3d": 0.077, "Ta 5d": 0.68, "S 3p": 0.079}}, "structure": {"cell": {"a": 6.694, "c": 14.22}, "sites": [["Ca", "2a", 0, 0, 0], ["Ta", "2b", 0, 0, 0.25], ["Ta", "6h", 0.4928, 0.9856, 0.25], ["S", "4f", "1/3", "2/3", 0.1375], ["S", "12k", 0.1685, 0.337, 0.6421]], "relaxed_in": "r²SCAN", "starting_structure": "a guess, made by putting other elements into another crystal's structure, and relaxing or resizing it with learned potentials"}, "ground_state": {"method": "r²SCAN", "program": "our DFT code", "energy_above_hull_meV_per_atom": 0, "magnetic_order": "none"}, "notes_on_the_results": {"notes": ["Part of Ta 5d lies far down, among the s bands, which pull its lower mark down to −9.7 eV, and can pull its centre too, which comes out at −3.26 eV, so neither is given as a value.", "Within 1.5 eV of the Fermi level the density of states, per eV and atom and averaged over about 0.1 eV, is highest (0.99) at −0.50 eV. It stays above half of that from −0.72 to −0.38 eV. Unaveraged, it is under 0.002, as in a gap or a very light band, from about −1.61 to −0.76 eV."]}, "run_times": {"this_property": ["Our DFT code, r²SCAN single point with density of states, 2 runs (26 atoms, 108 k-points, 720-point k-mesh for the density of states): 35 to 37 s each on 16 vCPUs (AMD EPYC).", "Of these, the runs added for the analysis of the shells (methods run: r²SCAN) used 9.9 vCPU-minutes.", "Of these, the runs added for the analysis of the Fermi level (methods run: r²SCAN) used 9.3 vCPU-minutes.", "A calculation may also rest on runs that weren't added for it."]}}